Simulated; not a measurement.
{"property": "segregation of a dopant, solute or vacancy to a planar fault", "host": "BAs", "host_structure": "zinc-blende", "fault": "coherent twin boundary on (1 1 1)", "guest": "Sb on a site of As, neutral", "series": ["Guests on sites of As at the coherent twin boundary on (1 1 1) in zinc-blende BAs"], "definition": "A segregation energy is that of the cell with the guest at a site, less that with it at the reference, 7.3 Å from the fault's middle. A negative one means that the fault binds the guest. The twin is a rotated one, which keeps the crystal's polarity. The record is for this charge alone, which needn't be the stable one.", "method": "r²SCAN in VASP 6.6.1, with plane waves and PAW, in a fixed periodic cell of 288 sites, in which the faults lie 17 Å apart and the guest 11.7 Å from its images. The learned potential PET-MAD, which knows no charge, relaxed 24 starts, with the guest or its neighbours pushed off each site. r²SCAN relaxed every atom, from each ideal site, shaken and without symmetry. It took the PAW files As, B and Sb_GW, and our own optimiser moved the atoms. Any Bader charges are critic2's, on VASP's grid, and any moments are within the PAW spheres. The plane waves had a cutoff of 400 eV, with Gaussian smearing of 0.01 eV, and energies are taken to zero width. The k-mesh was 2×2×1, shifted off Γ. Each final structure was run with and without spin, unless it had closed shells and a gap of over 0.4 eV, and the lower state kept. HSE06 and PBEsol repeated the main sites as single points on r²SCAN's structures, at 400 and 400 eV. The structures were scaled by 0.998 for PBEsol, which brings the pure host to that functional's own volume. HSE06 began from r²SCAN's spin, at the one k-point (¼, ¼, ¼) and with a coarser grid for the orbitals, and its energies add r²SCAN's change from those to its own mesh and grid. There is no spin–orbit coupling, and no vibration or temperature. Neighbours are listed out to 2.53 Å, or to 1.22 times the nearest one's distance if that is more. The clean fault's and the perfect crystal's values are from smaller cells, with their own meshes and cutoffs.", "known_errors": "No segregation energy has been checked against a measurement. Wider or longer cells moved ten guests' energies by 0.003 eV (3%) on average, and at most by 0.019. A search with about three times the starts, and harder shakes, changed one of 32 cases drawn at random by over 0.01 eV: an interstitial H, by 0.08. None of those guests had a lone pair. Any checks and tests that are quoted were made in another program, our DFT code, on like cells. On 33 cases in semiconductors, the two programs' segregation energies differed on average by 0.005 eV (2%) in r²SCAN and 0.004 (2%) in HSE06, and at most by 0.04 of 1.5 eV.", "segregation_energy_on_the_site_nearest_the_fault's_middle_eV": {"r2SCAN": -0.065, "HSE06": -0.06, "PBEsol": -0.059}, "agreement": "The methods agree on the sign. They span 0.006, or 10% of their mean size.", "sites": [{"height_ang": 1.05, "segregation_energy_eV": {"r2SCAN": -0.065, "HSE06": -0.06, "PBEsol": -0.059}, "r2SCAN": {"without_the_guest": {"stacking": "hexagonal", "neighbours_ang": "3 B at 2.074, 1 B at 2.094"}, "neighbours_ang": "3 B at 2.205, 1 B at 2.221", "move_off_the_site_ang": 0.01, "bader_charge_e": 0.5, "gap_on_a_mesh_that_misses_the_band_edges_eV": 1.72}}, {"height_ang": -1.74, "segregation_energy_eV": {"r2SCAN": -0.026, "HSE06": -0.024, "PBEsol": -0.023}, "r2SCAN": {"without_the_guest": {"stacking": "cubic", "neighbours_ang": "4 B at 2.073"}, "neighbours_ang": "4 B at 2.204", "move_off_the_site_ang": 0.0, "bader_charge_e": 0.5, "gap_on_a_mesh_that_misses_the_band_edges_eV": 1.72}}, {"height_ang": 3.81, "segregation_energy_eV": {"r2SCAN": -0.003}, "r2SCAN": {"without_the_guest": {"stacking": "cubic", "neighbours_ang": "4 B at 2.071"}, "neighbours_ang": "4 B at 2.202", "move_off_the_site_ang": 0.0, "bader_charge_e": 0.5, "gap_on_a_mesh_that_misses_the_band_edges_eV": 1.72}}, {"height_ang": -4.5, "segregation_energy_eV": {"r2SCAN": 0.0}, "r2SCAN": {"without_the_guest": {"stacking": "cubic", "neighbours_ang": "4 B at 2.073"}, "neighbours_ang": "4 B at 2.203", "move_off_the_site_ang": 0.0, "bader_charge_e": 0.5, "gap_on_a_mesh_that_misses_the_band_edges_eV": 1.72}}, {"height_ang": 6.57, "segregation_energy_eV": {"r2SCAN": -0.001}, "r2SCAN": {"without_the_guest": {"stacking": "cubic", "neighbours_ang": "4 B at 2.073"}, "neighbours_ang": "4 B at 2.203", "move_off_the_site_ang": 0.0, "bader_charge_e": 0.5, "gap_on_a_mesh_that_misses_the_band_edges_eV": 1.73}}, {"height_ang": -7.26, "role": "the reference", "stands_at_eV": 0.0, "r2SCAN": {"without_the_guest": {"stacking": "cubic", "neighbours_ang": "4 B at 2.073"}, "neighbours_ang": "4 B at 2.203", "move_off_the_site_ang": 0.0, "bader_charge_e": 0.5, "gap_on_a_mesh_that_misses_the_band_edges_eV": 1.72}}], "change_in_the_fault's_energy_for_each_percent_of_those_sites_mJ_per_m2": {"about": "It's an estimate for dilute guests spread at random, with no segregation. One part sums the energies on the 4 atomic planes of As nearest the fault, and is uncertain by about 0.3, from the reference alone. The other is from the fault's own stress, as each per cent changes the lattice by +0.1%, taken as alike along all axes.", "r2SCAN": -0.4, "its_parts": {"from_the_sites": -1.5, "from_the_lattice": 1.2}}, "relaxation_volume_at_the_reference_from_the_cell's_pressure_r2SCAN_ang3": 8.2, "clean_fault_r2SCAN": {"energy_mJ_per_m2": 15.7, "expansion_along_the_normal_ang": 0.021, "volume_for_each_site_ang3": 13.73}, "perfect_crystal_r2SCAN": {"space_group": "F-43m (216)", "unstrained_cell_to_which_the_indices_refer": {"a_ang": 4.787, "b_ang": 4.787, "c_ang": 4.787, "alpha": 90.0, "beta": 90.0, "gamma": 90.0}, "bulk_modulus_at_fixed_shape_and_sites_GPa": 142, "unstrained_gap_on_its_own_denser_mesh_eV": 1.4}, "structures_r2SCAN": {"about": "The atoms are those nearest the guest, in Å from it, with z along the fault's normal.", "cell_ang": [[10.154, -5.862, 0.0], [0.0, 11.725, 0.0], [0.0, 0.0, 33.204]], "at_a_height_of_1.05_ang": ["Sb 0.000 0.000 0.000", "B 1.797 1.038 0.744", "B 0.000 -2.076 0.744", "B -1.798 1.038 0.744", "B -0.001 0.000 -2.221", "As 1.716 2.954 0.010", "As 3.416 0.009 0.010", "As -1.701 -2.963 0.010", "As 1.700 -2.963 0.010", "As -3.416 0.009 0.010", "As -1.716 2.954 0.010", "As 1.713 0.989 2.795", "As 0.000 -1.978 2.795", "As -1.713 0.989 2.795", "As 1.703 0.984 -2.814", "As -0.001 -1.967 -2.814", "As -1.704 0.984 -2.814"], "at_the_reference": ["Sb 0.000 0.000 0.000", "B -1.798 -1.038 0.736", "B 1.798 -1.038 0.736", "B 0.000 2.076 0.737", "B 0.000 -0.001 -2.205", "As 1.701 2.961 0.005", "As 3.415 -0.008 0.005", "As -1.714 -2.954 0.005", "As 1.714 -2.954 0.005", "As -3.415 -0.008 0.005", "As -1.701 2.961 0.005", "As 1.703 0.983 -2.797", "As -0.001 -1.967 -2.796", "As -1.704 0.983 -2.797", "As -1.713 -0.989 2.789", "As 1.714 -0.989 2.789", "As 0.000 1.979 2.789"]}, "run_times": ["r²SCAN relaxation of the perfect crystal, in VASP (2 atoms): 78 s on 16 vCPUs (AMD EPYC).", "r²SCAN relaxation of a fault, with single points of it and of the perfect crystal, in VASP (24 atoms): 210 s on 32 vCPUs (AMD EPYC).", "a search of a guest's sites and forms on the learned potential PET-MAD (288 atoms): 172 s on 16 vCPUs (AMD EPYC).", "r²SCAN runs of the wide cell without a guest, in VASP, 2 runs (288 atoms): 1,140 to 4,587 s each on 32 vCPUs (AMD EPYC, Intel Xeon).", "r²SCAN relaxation and single point of a guest at one site, in VASP, 6 runs (288 atoms): 2,500 to 4,275 s each on 32 vCPUs (AMD EPYC).", "HSE06 single points on r²SCAN's structures, in VASP, 3 runs (288 atoms): 3,883 to 6,982 s each on 32 vCPUs (AMD EPYC).", "PBEsol search for the perfect crystal's volume, in VASP (2 atoms): 12 s on 16 vCPUs (AMD EPYC).", "PBEsol single points on r²SCAN's structures, in VASP, 3 runs (288 atoms): 418 to 642 s each on 32 vCPUs (AMD EPYC)."]}